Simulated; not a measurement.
{"property": "nucleation of a metal on a surface: a small cluster", "metal": "Pt", "atoms": 3, "substrate": "Mo(110), with half a layer of O in threefold hollows (2×1)", "series": ["Pt clusters on Mo(110), with half a layer of O in threefold hollows (2×1), by the number of atoms", "Clusters of 3 atoms on Mo(110), with half a layer of O in threefold hollows (2×1), by the metal", "Clusters of 3 Pt atoms, by the substrate"], "slab": "The slab was cut from the bulk crystal, with 4 atomic layers. The lowest 2 are held at the bulk's places. Its cell has 72 atoms. The pattern of O is borrowed from W(110).", "method": "Plane-wave PAW DFT, with a dipole correction, a 3×3 k-mesh and 0.15 eV of Gaussian smearing, from which the energies are extrapolated to none. r²SCAN+rVV10 (cutoff 570 eV) chose the structures. RPBE (510 eV) and PBEsol (510 eV) relaxed those again wherever they give a value, with no wider search. All are on r²SCAN+rVV10's lattice. In the DFT code each final energy had a search for lower electronic states with collinear spins, which doesn't try every magnetic order. There is no spin–orbit, zero-point or thermal term, and no vibrations were calculated. The free atom is in each method's lowest state, which needn't be the real atom's.", "search": "The learned potentials PET-MAD-S v1.6.0 and PET-OMat-S v1.0.0 (with D3) and a third one relaxed 530 random, grown and altered starts, and any that split or came within 4.3 Å of its periodic image was dropped. r²SCAN+rVV10 at 450 eV on a 2×2 k-mesh shifted off Γ began to relax 8 of their low structures, and went on with 2, of which 1 had the full settings. A potential also chose some of the relaxations' steps, but every structure here ends on DFT's own forces (at most 0.06 eV/Å, or 0.08 in the other relaxed methods).", "definitions": "On the learned potentials most of this metal's clusters break bonds of this surface, so flat and heaped ones aren't compared. The energies are of the lowest structure that was met by relaxing clusters onto the surface, and include any reaction, so the binding against free atoms is only a lower bound. A positive binding is a gain.", "known_errors": "This method missed our own marks against measurements. In r²SCAN+rVV10, dimers' binding on metals had a median error of 47% (0.09 eV; always guessing the measured median gives 34%), too strong in 6 of 14, with the right sign in 10 of 11 changes over 0.1 eV. Lone atoms' binding, nearly all on metals, had a median error of 26% (0.53 eV; always guessing the measured median gives 15%), too strong in 21 of 26, with the right sign in 48 of 62 changes over 0.1 eV. Whether the flat cluster of six is the lower gave the observed wetting in 50 of 59 pairs, and wrongly said 'wets' in 9 and 'does not wet' in 0, while guessing that metals alone are wetted gets 50. No nitride, silica or passivated face was among these. A search of twice the effort from another seed, on 5 random pairs of this sort, ended over 0.1 eV lower for 3 of 10 structures and as much higher for 1 (by at most 0.6 eV, or 4% of that one's binding against free atoms).", "doubts": ["Some of these results are doubtful; see the notes after them."], "energies_eV": {"binding per atom, against lone adatoms": {"r²SCAN+rVV10": 0.45, "RPBE": 0.29, "PBEsol": 0.42}, "energy per atom over the bulk metal": {"r²SCAN+rVV10": -0.02, "RPBE": -0.15, "PBEsol": 0.0}, "binding per atom, against free atoms": {"r²SCAN+rVV10": 6.13, "RPBE": 4.98, "PBEsol": 6.41}}, "agreement_on_the_sign": {"binding per atom, against lone adatoms": "all 3 methods agree"}, "structures_in_r²SCAN+rVV10": {"surface_cell_ang": [[10.89, 0.0], [-3.63, 10.27]], "lowest": {"shape": "a line", "distances_between_neighbours_ang": [2.73, 2.73], "each_atom's_nearest_in_the_slab_ang": ["Mo 2.52, Mo 2.55, Mo 2.81, Mo 2.84", "Mo 2.59, Mo 2.59, Mo 2.87, Mo 2.87", "Mo 2.52, Mo 2.55, Mo 2.81, Mo 2.84"], "heights_over_the_clean_slab's_highest_atom_but_H_ang": [0.73, 0.89, 0.73], "slab_bonds_parted": {"Mo–O": 4}, "largest_move_of_a_slab_atom_but_H_ang": 1.19, "bader_charge_e": -1.68, "atoms'_Hirshfeld_moments_muB": [0.0, 0.0, 0.0], "moment_of_the_cell_muB": 0.0, "work_function_eV": 4.93, "binding_within_the_cluster_lifted_off_and_frozen_eV": 4.91, "binding_of_that_frozen_cluster_to_the_slab_eV": 13.47, "distance_to_its_periodic_image_ang": 5.5, "atoms_from_its_middle_ang": ["Pt -0.85 2.59 -0.05", "Pt 0.00 0.00 0.11", "Pt 0.85 -2.59 -0.05"], "nearest_slab_atoms_ang": ["Mo -0.04 4.05 -1.94", "Mo 0.04 -4.05 -1.94", "Mo -1.77 1.07 -1.88", "Mo 1.77 -1.07 -1.88", "Mo -0.88 -1.37 -1.91", "Mo 0.88 1.37 -1.91", "Mo -2.65 3.82 -1.87", "Mo 2.65 -3.82 -1.87", "O 1.45 4.80 -0.78", "O -1.45 -4.80 -0.78", "O 2.34 2.22 -0.78", "O -2.34 -2.22 -0.78", "O -4.10 2.95 -0.78", "O 4.10 -2.95 -0.78", "O 3.29 -0.33 -0.75", "O -3.29 0.33 -0.75"]}}, "lone_adatom": {"binding_against_the_free_atom_eV": {"r²SCAN+rVV10": 5.68, "RPBE": 4.69, "PBEsol": 5.99}, "in_r²SCAN+rVV10": {"each_atom's_nearest_in_the_slab_ang": ["Mo 2.52, Mo 2.54, Mo 2.82"], "heights_over_the_clean_slab's_highest_atom_but_H_ang": [0.76], "slab_bonds_parted": {"Mo–O": 2}, "largest_move_of_a_slab_atom_but_H_ang": 2.56, "bader_charge_e": -0.62, "atoms'_Hirshfeld_moments_muB": [0.0], "moment_of_the_cell_muB": 0.0, "work_function_eV": 4.99}}, "free_atom's_unpaired_electrons": {"r²SCAN+rVV10": 2.0, "RPBE": 2.0, "PBEsol": 2.0}, "bulk_metal_cohesive_energy_eV": {"r²SCAN+rVV10": 6.11, "RPBE": 4.83, "PBEsol": 6.41}, "clean_slab_in_r²SCAN+rVV10": {"work_function_eV": 5.16}, "other_runs": "Those of the lone adatom, the clean slab and the other references are in this pair's record of two atoms, and each smaller cluster's in its own.", "notes_on_the_results": {"doubts": ["Under the lone adatom, a slab atom over 4.5 Å away moved by 2.6 Å, so its energy may include a change of the surface itself.", "Under the lowest cluster of 2, a slab atom over 4.5 Å away moved by 2.6 Å, so its energy may include a change of the surface itself.", "On the learned potentials, bonds of the slab parted under 66% of the clusters of four that were let down on it. Such structures are many, so a lower one may well have been missed, for the lone adatom too.", "The program questioned the state or energy of the free atom in PBEsol (fractionally_occupied_shell)."]}, "run_times": ["relaxations with a learned potential, and not DFT, 2 runs (75 atoms): 9 to 16 s each on one shared H100.", "search for a cluster's structures on the learned potential PET-MAD-S v1.6.0 (75 atoms): 504 s on 8 vCPUs (Intel Xeon).", "search for a cluster's structures on the learned potential PET-OMat-S v1.0.0 (75 atoms): 828 s on 8 vCPUs (Intel Xeon).", "r²SCAN+rVV10 points of a first look at a cluster, in the DFT code, 2 runs (75 atoms): 11 s each on one H100.", "r²SCAN+rVV10 points of a first look at a cluster (first steps chosen on PET-OMat-S v1.0.0, corrected to them), in the DFT code (75 atoms): 19 s on one H100.", "r²SCAN+rVV10 points of a first look at a cluster (first steps chosen on PET-MAD-S v1.6.0, corrected to them), in the DFT code, 5 runs (75 atoms): 18 to 38 s each on one H100.", "r²SCAN+rVV10 points that relax a cluster (first steps chosen on PET-MAD-S v1.6.0, corrected to them), in the DFT code (75 atoms): 15 s on one H100.", "r²SCAN+rVV10 points that relax a cluster, with the search for lower states (first steps chosen on PET-MAD-S v1.6.0, corrected to them), in the DFT code (75 atoms): 55 s on one H100.", "RPBE points that relax a cluster, with the search for lower states (first steps chosen on PET-MAD-S v1.6.0, corrected to them), in the DFT code (75 atoms): 36 s on one H100.", "PBEsol points that relax a cluster, with the search for lower states (first steps chosen on PET-MAD-S v1.6.0, corrected to them), in the DFT code (75 atoms): 42 s on one H100.", "r²SCAN+rVV10 single points of a cluster lifted off its slab, with the search for lower states, in the DFT code (3 atoms): 22 s on one H100."]}